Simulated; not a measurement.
{"material": "Fdd2 Ag₂O₃(010) on R-3m NiBr₂(0001)", "family": "junctions of semiconductors and insulators", "design": {"substrate": "NiBr2", "film": "Ag2O3", "fit": 1}, "method": "One abrupt interface between two stoichiometric slabs in vacuum, at 0 K, with the film strained to the substrate. Indices are on the axes of each space group's standard setting. Each crystal was relaxed beforehand in r²SCAN+rVV10 in VASP. The learned potential PET-MAD ranked its faces and endings, and with D3 chose the arrangement, and but for magnetic metals and some other magnets set the film's thinning and inner displacements and each slab's far face, which DFT holds as they are. r²SCAN+rVV10 in our DFT code (PAW, 480 eV, dipole correction) relaxed up to 6 Å on each side of the interface, and the same atoms of each slab alone, for up to three pairs of endings. The values are those of the pair with the highest work of separation less the cost of its two cuts, which is the potential's less what the bare slabs gain in DFT. Band edges are those of the unstrained bulk crystals in HSE06, plus any spin–orbit shift from r²SCAN in VASP, lined up by the atoms' potentials in each slab's middle, and followed to the interface along any field there.", "check_against_measurements": {"summary": "The valence offsets were compared with published measurements on 103 pairs, whatever face was measured, and the conduction offsets on 40, many of them derived from measured gaps. They were 0.91 and 0.93 eV off (root mean square). Half of the valence offsets were within 0.38 eV, but 19 missed by over 1 eV, and the worst by 3.9 eV. Sorted afterwards, those with a face that is said to be made neutral by a partly filled plane, or with a warning of a field, did no better than predicting no change, and those with a gap of over 6 eV were about 1.2 eV off. The work and the dipole are unchecked. About a fifth of the library was added after this comparison: most of its magnets, ordered alloys and semimetals, every crystal of over 24 atoms, and those with Pr, Nd or a noble gas.", "properties": {"valence offset": {"bar": "missed, with a mean error in a change of 0.92 eV, against a bar of 0.35 and 1.76 for predicting no change", "least_change_taken_as_resolved": "0.95 eV"}, "conduction offset": {"bar": "missed, with a mean error in a change of 0.70 eV, against a bar of 0.35 and 1.42 for predicting no change", "least_change_taken_as_resolved": "0.95 eV"}}}, "known_limit": "Our DFT code often warns that a k-mesh, which is shifted off Γ, lacks the crystal's symmetry. For 107 bulk crystals with that warning, the HSE06 gaps were within 0.1 eV of VASP's. Its effect on the slabs is untested.", "warnings": ["HSE06 can miss a magnet's gap by over 1 eV. It makes those of iron(III)'s and chromium(III)'s oxides too wide, and those of manganese(II)'s compounds too narrow.", "Nothing tests how far the two crystals would react in time, or whether this interface could be grown. Other faces, endings or oxygen contents can give very different values."], "caution": "Some of these results are doubtful; see the notes after them.", "substrate": {"formula": "NiBr2", "space_group": "R-3m", "lattice_lengths_A": [3.643, 3.643, 18.213], "face": "(0001)", "cells_in_the_ending": 1, "outer_planes_before_relaxing": "Br, Ni at 1.4 Å, Br at 2.8 Å", "on_the_relaxed_bare_face": "each element's outermost atom lies at a depth of 0.0 Å for Br and 1.4 Å for Ni", "hse06_gap_eV": 3.28, "r2scan_rvv10_gap_without_spin_orbit_coupling_eV": 1.82, "spin_orbit_coupling_included": true, "bare_ionisation_energy_eV": 7.15, "bare_electron_affinity_eV": 3.87}, "film": {"formula": "Ag2O3", "space_group": "Fdd2", "lattice_lengths_A": [10.478, 12.9, 3.621], "face": "(010)", "cells_in_the_ending": 1, "outer_planes_before_relaxing": "O, Ag at 0.5 Å, O at 1.1 Å, Ag at 1.7 Å", "on_the_relaxed_bare_face": "each element's outermost atom lies at a depth of 0.0 Å for O and 0.5 Å for Ag", "note": "The lattice lengths are the unstrained crystal's, and the bare levels the strained film's.", "hse06_gap_eV": 1.7, "r2scan_rvv10_gap_without_spin_orbit_coupling_eV": 0.71, "spin_orbit_coupling_included": true, "bare_ionisation_energy_eV": 7.64, "bare_electron_affinity_eV": 5.94}, "fit": "3 cells of Ag₂O₃(010) on 5 of NiBr₂(0001), with [001] along [11-20], in 57.5 Å² and 150 atoms; the film is strained by +0.6% and +0.4% in the plane and −0.2% along its normal", "values": {"valence_offset_eV": 0.24, "conduction_offset_eV": -1.34, "work_of_separation_J_per_m2": 0.16, "shortest_distance_across_A": 2.93, "interface_dipole_eV": 0.73, "alignment": "straddling (type I), with the lower conduction edge in Ag₂O₃ and the higher valence edge in Ag₂O₃"}, "standard_errors": {}, "definitions": {"valence_offset_eV": "The film's valence edge less the substrate's.", "conduction_offset_eV": "The film's conduction edge less the substrate's.", "work_of_separation_J_per_m2": "The energy to part the interface into two relaxed slabs, with the film still strained.", "shortest_distance_across_A": "The shortest distance between an atom of the substrate and one of the film.", "interface_dipole_eV": "How far joining raises the film's levels against the substrate's, from where a common vacuum level puts them."}, "search": ["the learned potential PET-MAD, with D3's dispersion, relaxed 32 placings, and has a work of separation of 0.36 J/m² for this one", "NiBr₂ ends, before relaxing and in one cell of its face, in Br, Ni at 1.4 Å, Br at 2.8 Å", "Ag₂O₃ ends, before relaxing and in one cell of its face, in O, Ag at 0.5 Å, O at 1.1 Å, Ag at 1.7 Å", "the potential has no spin, and was given Mg in place of Ni", "in the search, magnetic NiBr₂ kept its bulk's structure throughout"], "other_endings": [], "bonding": "shortest distance across 2.93 Å (O–Br, the film's atom first); contacts within 1.17 times their covalent radii and 0.7 Å of both atoms' shortest: Ag–Br 1.7 per nm² at 2.94 Å", "magnetism": ["bulk NiBr₂ is antiferromagnetic, with 1.5 µB on Ni, which came lowest from 4 collinear starts in VASP's r²SCAN before it was relaxed, by 5 meV for each magnetic atom; longer and non-collinear orders weren't tried, and the real crystal's may differ", "in our DFT code's spheres, which differ from VASP's, its magnetic atoms nearest the interface have 1.5 µB on Ni, against 1.5 µB on Ni at the bare face; inside the slab they have 1.5 µB on Ni", "NiBr₂'s cells are counted as magnetic ones, and its slab's moments needn't cancel", "NiBr₂'s spin–orbit shifts are for one arbitrary direction of its spins", "with spins started as in the bulk, the joined cell has 20.0 µB, and its parts 10.0"], "moments_of_the_structures_atoms_bohr_magnetons": [0.17, 1.53, 0.17, 0.17, 1.54, 0.17, 0.17, 1.53, 0.18, 0.17, 1.53, 0.17, -0.05, -1.54, 0.06, 0.18, 1.52, 0.18, 0.17, 1.54, 0.05, 0.06, 1.54, -0.06, 0.16, 1.52, 0.15, 0.13, -0.01, 0.13, -0.06, -1.54, 0.06, 0.18, 1.53, 0.18, 0.05, 1.54, 0.17, 0.06, 1.54, -0.05, 0.17, 1.52, 0.17, -0.0, -0.0, 0.0, -0.0, 0.0, 0.0, 0.0, 0.0, -0.0, -0.0, 0.0, 0.0, -0.0, 0.0, 0.0, -0.0, -0.0, 0.0, -0.0, -0.0, 0.0, -0.0, -0.0, -0.0, -0.0, -0.0, -0.0, 0.0, -0.0, 0.0, 0.0, 0.0, 0.01, 0.0, 0.0, -0.0, -0.0, 0.0, -0.0, 0.0, 0.0, 0.0, 0.0, 0.0, -0.0, 0.0, 0.0, -0.0, 0.0, 0.0, -0.0, 0.0, -0.0, -0.0, -0.0, -0.0, -0.0, 0.0, 0.0, -0.0, -0.0, 0.0, 0.0, 0.0, 0.0, 0.02, 0.0, 0.01, 0.0, -0.01, -0.0, -0.0, 0.0, -0.0, 0.0, 0.0, 0.0, 0.0, -0.0, -0.0, 0.0, 0.0, -0.0, -0.0, 0.0, -0.0, -0.0, 0.0, 0.0, -0.0, 0.0, -0.0, 0.0, -0.0, -0.0, -0.0, -0.0, 0.0, 0.0, 0.0, 0.0, 0.0, 0.03, 0.0, 0.0], "structure": {"cell_A": [[3.643, 0.0, 0.0], [-1.821, 15.774, 0.0], [0.0, 0.0, 53.76]], "symbols": "Br Ni Br Br Ni Br Br Ni Br Br Ni Br Br Ni Br Br Ni Br Br Ni Br Br Ni Br Br Ni Br Br Ni Br Br Ni Br Br Ni Br Br Ni Br Br Ni Br Br Ni Br O Ag O Ag O O Ag O Ag O O Ag O Ag O O Ag O Ag O O Ag O Ag O O Ag O Ag O O Ag O Ag O O Ag O Ag O O Ag O Ag O O Ag O Ag O O Ag O Ag O O Ag O Ag O O Ag O Ag O O Ag O Ag O O Ag O Ag O O Ag O Ag O O Ag O Ag O O Ag O Ag O O Ag O Ag O O Ag O Ag O O Ag O Ag O", "substrate_atoms": 45, "positions_from_the_learned_potential_A": [[0.0, 0.0, 7.43], [1.82, 1.05, 8.85], [0.0, 2.1, 10.27], [1.82, 1.05, 13.5], [0.0, 2.1, 14.92], [0.0, 0.0, 16.34], [0.0, 2.1, 19.57], [0.0, 0.0, 20.99], [1.82, 1.05, 22.41], [1.82, 3.15, 7.43], [0.0, 4.21, 8.85], [1.82, 5.26, 10.27], [0.0, 4.21, 13.5], [1.82, 5.26, 14.92], [1.82, 3.15, 16.34], [1.82, 5.26, 19.57], [1.82, 3.15, 20.99], [-0.0, 4.21, 22.41], [0.0, 6.31, 7.43], [1.82, 7.36, 8.85], [0.0, 8.41, 10.27], [1.82, 7.36, 13.5], [0.0, 8.41, 14.92], [0.0, 6.31, 16.34], [0.0, 8.41, 19.57], [0.0, 6.31, 20.99], [1.82, 7.36, 22.41], [1.82, 9.46, 7.43], [0.0, 10.52, 8.85], [1.82, 11.57, 10.27], [0.0, 10.52, 13.5], [1.82, 11.57, 14.92], [1.82, 9.46, 16.34], [1.82, 11.57, 19.57], [1.82, 9.46, 20.99], [0.0, 10.52, 22.41], [0.0, 12.62, 7.43], [1.82, 13.67, 8.85], [0.0, 14.72, 10.27], [1.82, 13.67, 13.5], [0.0, 14.72, 14.92], [0.0, 12.62, 16.34], [0.0, 14.72, 19.57], [0.0, 12.62, 20.99], [1.82, 13.67, 22.41], [0.95, 14.43, 46.33], [-0.4, 15.76, 45.85], [-0.01, 11.83, 45.57], [1.18, 13.25, 44.77], [-1.06, 14.61, 44.2], [1.59, 11.98, 43.18], [0.19, 0.05, 42.71], [0.75, 14.44, 42.09], [1.99, 13.03, 41.5], [3.41, 1.12, 41.04], [-1.15, 14.26, 39.95], [1.11, 15.68, 39.49], [1.68, 11.82, 38.88], [-0.71, 13.22, 38.28], [0.68, 14.64, 37.82], [-0.23, 12.01, 36.73], [2.02, 0.07, 36.27], [-1.05, 14.45, 35.67], [0.19, 13.05, 35.07], [1.59, 1.12, 34.6], [0.68, 14.26, 33.51], [-0.72, 15.68, 33.05], [-0.14, 11.82, 32.44], [1.11, 13.22, 31.84], [-1.14, 14.64, 31.38], [1.59, 12.01, 30.29], [0.18, 0.09, 29.83], [0.75, 14.46, 29.23], [2.0, 13.06, 28.62], [3.43, 1.14, 28.16], [-1.13, 14.28, 27.11], [1.1, 15.66, 26.6], [1.73, 11.77, 25.74], [-0.53, 13.16, 25.46], [0.79, 14.54, 25.02], [0.95, 3.91, 46.33], [-0.4, 5.24, 45.85], [-0.01, 1.31, 45.57], [1.18, 2.73, 44.77], [2.58, 4.09, 44.2], [1.59, 1.47, 43.18], [2.01, 5.31, 42.71], [0.75, 3.92, 42.09], [1.99, 2.52, 41.5], [1.59, 6.37, 41.04], [2.5, 3.74, 39.95], [1.11, 5.17, 39.49], [1.68, 1.31, 38.88], [2.93, 2.7, 38.28], [0.68, 4.12, 37.82], [3.41, 1.49, 36.73], [0.19, 5.33, 36.27], [2.6, 3.93, 35.67], [0.19, 2.54, 35.07], [-0.24, 6.37, 34.6], [0.68, 3.74, 33.51], [2.93, 5.17, 33.05], [-0.14, 1.31, 32.44], [1.11, 2.7, 31.84], [2.5, 4.12, 31.38], [1.59, 1.49, 30.29], [1.99, 5.35, 29.85], [0.77, 3.94, 29.27], [2.05, 2.58, 28.65], [1.59, 6.41, 28.16], [2.7, 3.83, 27.23], [1.3, 5.13, 26.58], [1.81, 1.38, 25.82], [-0.28, 2.61, 25.52], [1.22, 3.86, 25.06], [-0.87, 9.17, 46.33], [1.42, 10.5, 45.85], [1.81, 6.57, 45.57], [-0.64, 7.99, 44.77], [0.76, 9.35, 44.2], [-0.23, 6.73, 43.18], [0.19, 10.57, 42.71], [2.57, 9.18, 42.09], [0.16, 7.78, 41.5], [-0.24, 11.63, 41.04], [0.68, 9.0, 39.95], [-0.72, 10.43, 39.49], [-0.14, 6.56, 38.88], [1.11, 7.96, 38.28], [2.5, 9.38, 37.82], [1.59, 6.75, 36.73], [2.02, 10.59, 36.27], [0.78, 9.19, 35.67], [2.01, 7.79, 35.07], [1.59, 11.63, 34.6], [2.5, 9.0, 33.51], [1.11, 10.43, 33.05], [1.68, 6.56, 32.44], [-0.71, 7.96, 31.84], [0.68, 9.38, 31.38], [-0.23, 6.75, 30.29], [0.17, 10.6, 29.82], [2.57, 9.2, 29.22], [0.18, 7.8, 28.61], [-0.25, 11.64, 28.13], [0.71, 8.98, 27.07], [-0.7, 10.38, 26.54], [0.01, 6.42, 25.71], [1.32, 7.87, 25.4], [-0.98, 9.23, 24.96]], "relaxed_positions_A": [[0.0, 0.0, 7.43], [1.82, 1.05, 8.85], [0.0, 2.1, 10.27], [1.82, 1.05, 13.5], [0.0, 2.1, 14.92], [0.0, 0.0, 16.34], [-0.02, 2.09, 19.57], [0.01, 0.01, 21.01], [1.83, 1.06, 22.43], [1.82, 3.15, 7.43], [0.0, 4.21, 8.85], [1.82, 5.26, 10.27], [0.0, 4.21, 13.5], [1.82, 5.26, 14.92], [1.82, 3.15, 16.34], [1.79, 5.29, 19.6], [1.79, 3.14, 20.99], [-0.07, 4.19, 22.38], [0.0, 6.31, 7.43], [1.82, 7.36, 8.85], [0.0, 8.41, 10.27], [1.82, 7.36, 13.5], [0.0, 8.41, 14.92], [0.0, 6.31, 16.34], [-0.0, 8.41, 19.68], [-0.03, 6.29, 21.05], [1.78, 7.34, 22.53], [1.82, 9.46, 7.43], [0.0, 10.52, 8.85], [1.82, 11.57, 10.27], [0.0, 10.52, 13.5], [1.82, 11.57, 14.92], [1.82, 9.46, 16.34], [1.85, 11.54, 19.58], [1.83, 9.49, 21.08], [0.03, 10.56, 22.46], [0.0, 12.62, 7.43], [1.82, 13.67, 8.85], [0.0, 14.72, 10.27], [1.82, 13.67, 13.5], [0.0, 14.72, 14.92], [0.0, 12.62, 16.34], [0.02, 14.72, 19.58], [0.03, 12.61, 20.98], [1.89, 13.65, 22.39], [0.95, 14.42, 46.3], [-0.41, 15.75, 45.82], [-0.01, 11.82, 45.54], [1.18, 13.24, 44.74], [-1.06, 14.6, 44.17], [1.59, 11.98, 43.16], [0.19, 0.04, 42.68], [0.75, 14.43, 42.06], [1.99, 13.03, 41.47], [3.41, 1.11, 41.02], [-1.15, 14.25, 39.92], [1.1, 15.68, 39.46], [1.68, 11.82, 38.85], [-0.72, 13.21, 38.25], [0.68, 14.63, 37.8], [-0.23, 12.0, 36.7], [2.01, 0.07, 36.24], [-1.05, 14.44, 35.64], [0.19, 13.05, 35.04], [1.58, 1.11, 34.58], [0.67, 14.25, 33.48], [-0.72, 15.68, 33.02], [-0.14, 11.82, 32.41], [1.11, 13.21, 31.81], [-1.14, 14.63, 31.36], [1.59, 12.0, 30.26], [0.2, 0.07, 29.8], [0.78, 14.44, 29.22], [2.02, 13.06, 28.62], [3.42, 1.13, 28.13], [-1.12, 14.3, 27.12], [1.13, 15.67, 26.56], [1.73, 11.8, 25.77], [-0.57, 13.19, 25.45], [0.79, 14.53, 25.01], [0.95, 3.91, 46.3], [-0.41, 5.23, 45.82], [-0.01, 1.31, 45.54], [1.18, 2.72, 44.74], [2.58, 4.08, 44.17], [1.59, 1.46, 43.16], [2.01, 5.3, 42.68], [0.75, 3.91, 42.06], [1.99, 2.51, 41.47], [1.58, 6.37, 41.02], [2.5, 3.74, 39.92], [1.1, 5.16, 39.46], [1.68, 1.3, 38.85], [2.93, 2.7, 38.25], [0.68, 4.11, 37.8], [3.41, 1.48, 36.7], [0.19, 5.32, 36.24], [2.6, 3.93, 35.64], [0.19, 2.53, 35.04], [-0.24, 6.37, 34.58], [0.67, 3.74, 33.48], [2.93, 5.16, 33.02], [-0.14, 1.3, 32.41], [1.11, 2.7, 31.81], [2.5, 4.11, 31.36], [1.59, 1.48, 30.26], [2.02, 5.34, 29.8], [0.8, 3.92, 29.25], [2.07, 2.57, 28.64], [1.6, 6.39, 28.12], [2.69, 3.83, 27.2], [1.31, 5.12, 26.54], [1.8, 1.38, 25.86], [-0.36, 2.64, 25.51], [1.12, 3.87, 25.04], [-0.87, 9.17, 46.3], [1.42, 10.49, 45.82], [1.81, 6.57, 45.54], [-0.64, 7.98, 44.74], [0.76, 9.34, 44.17], [-0.24, 6.72, 43.16], [0.19, 10.56, 42.68], [2.57, 9.17, 42.06], [0.16, 7.77, 41.47], [-0.24, 11.63, 41.02], [0.67, 9.0, 39.92], [-0.72, 10.42, 39.46], [-0.14, 6.56, 38.85], [1.11, 7.95, 38.25], [2.5, 9.37, 37.8], [1.59, 6.74, 36.7], [2.01, 10.58, 36.24], [0.77, 9.18, 35.64], [2.01, 7.79, 35.04], [1.58, 11.63, 34.58], [2.5, 9.0, 33.48], [1.1, 10.42, 33.02], [1.68, 6.56, 32.41], [-0.72, 7.95, 31.81], [0.68, 9.37, 31.36], [-0.23, 6.74, 30.26], [0.19, 10.58, 29.78], [2.6, 9.18, 29.2], [0.21, 7.8, 28.6], [-0.26, 11.63, 28.1], [0.7, 8.99, 27.06], [-0.69, 10.38, 26.51], [0.02, 6.44, 25.73], [1.29, 7.9, 25.37], [-1.01, 9.25, 24.94]], "largest_force_eV_per_A": 0.057}, "notes_on_the_results": {"warnings": ["Of NiBr₂'s 15 moments, 3 reversed and 1 collapsed in the joined cell. No other order was tried, and the values belong to those states."]}, "run_times": ["structure search with the learned potential PET-MAD and D3 (150 atoms): 231 s on 16 vCPUs (AMD EPYC).", "r²SCAN+rVV10 potentials and edges of a bulk crystal in our DFT code, 2 runs (6 to 10 atoms): 10 to 11 s each on 16 vCPUs (Intel Xeon).", "HSE06 band edges of a bulk crystal in our DFT code, 2 runs (6 to 10 atoms): 20 to 29 s each on 16 vCPUs (Intel Xeon).", "r²SCAN+rVV10 relaxation of a slab in our DFT code (150 atoms): 1,035 s on 60 vCPUs (Intel Xeon).", "r²SCAN+rVV10 single point of a slab in our DFT code (150 atoms): 2,692 s on 60 vCPUs (Intel Xeon).", "r²SCAN+rVV10 relaxation of a slab in our DFT code, 2 runs (45 to 105 atoms): 30 to 356 s each on 16 vCPUs (Intel Xeon).", "r²SCAN+rVV10 single point of a slab in our DFT code, 2 runs (45 to 105 atoms): 24 to 85 s each on 16 vCPUs (Intel Xeon)."]}